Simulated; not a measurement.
{"series": "Adsorption of light diatomic gases on amorphous Si₃N₄ with 4.3 NH₂ and 4.3 NH per nm²", "what_changes": "the molecule", "about": "These values are gathered from the members' own records, and the series may have further members that aren't given here. A pair of members is compared in the methods that have both. The methods disagree on it if two put it in opposite orders, each by more than any stated margin, and it's otherwise too close to tell if one is within that margin. Signs are counted likewise. A percentage is null where the mean size is within the margin. Agreement between methods doesn't show that they're right.", "quantities": [{"quantity": "adsorption energy, in eV", "methods_and_checks": ["Plane-wave PAW DFT, with one adsorbate in a periodic slab's cell. A learned potential proposed the poses, r²SCAN+rVV10 relaxed the best, and the other functionals took its lowest structure, which they relaxed again on metals and left as it was elsewhere, so another form may be lower in them. Each value is for the lowest structure found in which the adsorbate stays whole, counted from the clean slab and the free adsorbate, and is negative for binding. A member that reacted in every start, or in effect in its lowest structure, is missing. Reactions weren't searched for and no barrier was calculated, so a member with no remark on a lower product may be only metastable too. Members can also differ in their cell, as each one's coverage shows, and unlike surfaces in their slab's thickness and in how fully they're ended."], "members": [{"member": "H2", "note": "0.9 per nm²; no bond to the surface; counted from a metastable form of the clean slab; its class is unchecked against measurements", "r²SCAN+rVV10": -0.1, "rev-vdW-DF2": -0.1, "RPBE-D3": -0.13, "HSE06-D3": -0.13, "ωB97M-V": -0.12}, {"member": "N2", "note": "0.9 per nm²; no bond to the surface; counted from a metastable form of the clean slab; its class is unchecked against measurements", "r²SCAN+rVV10": -0.17, "rev-vdW-DF2": -0.16, "RPBE-D3": -0.19, "HSE06-D3": -0.2, "ωB97M-V": -0.19}, {"member": "CO", "note": "0.9 per nm²; no bond to the surface; counted from a metastable form of the clean slab; the search also met a lower product of a reaction, at -0.94 eV in r²SCAN+rVV10; its class is unchecked against measurements", "r²SCAN+rVV10": -0.25, "rev-vdW-DF2": -0.22, "RPBE-D3": -0.25, "HSE06-D3": -0.28, "ωB97M-V": -0.25}, {"member": "NO", "note": "0.9 per nm²; hydrogen-bonded; counted from a metastable form of the clean slab; its class is unchecked against measurements", "r²SCAN+rVV10": -0.34, "rev-vdW-DF2": -0.34, "RPBE-D3": -0.33, "HSE06-D3": -0.25, "ωB97M-V": -0.18}, {"member": "O2", "note": "0.9 per nm²; no bond to the surface; counted from a metastable form of the clean slab; the search also met a lower product of a reaction, at -0.33 eV in r²SCAN+rVV10; its class is unchecked against measurements", "r²SCAN+rVV10": -0.18, "rev-vdW-DF2": -0.16, "RPBE-D3": -0.15, "HSE06-D3": -0.15, "ωB97M-V": -0.17}], "agreement": {"margin": 0.05, "all methods": {"on_each_member's_sign": {"agree": 5, "disagree": 0}, "on_each_pair's_order": {"agree": 5, "disagree": 1, "too_close_to_tell": 4}}, "rev-vdW-DF2 against r²SCAN+rVV10": {"on_each_member's_sign": {"agree": 5, "disagree": 0}, "on_each_pair's_order": {"agree": 9, "disagree": 0, "too_close_to_tell": 1}, "mean_difference": 0.012, "mean_absolute_difference_as_percent_of_the_mean_size": 5.8, "mean_absolute_difference_in_changes_between_members_as_percent_of_their_mean_size": 14.3}, "RPBE-D3 against r²SCAN+rVV10": {"on_each_member's_sign": {"agree": 5, "disagree": 0}, "on_each_pair's_order": {"agree": 8, "disagree": 0, "too_close_to_tell": 2}, "mean_difference": -0.002, "mean_absolute_difference_as_percent_of_the_mean_size": 8.7, "mean_absolute_difference_in_changes_between_members_as_percent_of_their_mean_size": 26.8}, "HSE06-D3 against r²SCAN+rVV10": {"on_each_member's_sign": {"agree": 5, "disagree": 0}, "on_each_pair's_order": {"agree": 6, "disagree": 0, "too_close_to_tell": 4}, "mean_difference": 0.006, "mean_absolute_difference_as_percent_of_the_mean_size": 20.2, "mean_absolute_difference_in_changes_between_members_as_percent_of_their_mean_size": 53.6}, "ωB97M-V against r²SCAN+rVV10": {"on_each_member's_sign": {"agree": 5, "disagree": 0}, "on_each_pair's_order": {"agree": 5, "disagree": 1, "too_close_to_tell": 4}, "mean_difference": 0.026, "mean_absolute_difference_as_percent_of_the_mean_size": 20.2, "mean_absolute_difference_in_changes_between_members_as_percent_of_their_mean_size": 69.6}}}]}